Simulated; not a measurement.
{"formula": "MgMn2O8", "space_group": "P-3m1", "property": "effective masses", "method": {"name": "r²SCAN+rVV10 without spin–orbit coupling or phonons, as the bare bands' conductivity masses, averaged over each edge's carriers at 300 K", "program": "The DFT code and BoltzTraP2 26.3.1"}, "notes": ["A carrier's mass is the harmonic mean over directions.", "The distance to the next band is the least at one k-point, among the states within 0.1 eV of the edge.", "Coordinates of k are in the reciprocal axes of the conventional cell.", "The remaining notes are on the crystal's structure and ground state.", "The gap in r²SCAN+rVV10 is typically 20 to 30% too narrow, by our tests."], "caution": "Some of these results are doubtful; see the notes after them.", "values": {"electron_mass_mₑ": 3.3, "electron_masses_by_direction_mₑ": {"in the ab plane": 3.6, "along c": 2.8}, "electron_density_of_states_mass_mₑ": 6.4, "effective_density_of_conduction_states_at_300_K_per_cm3": 4e+20, "conduction_bottom_at": "A", "distance_to_the_next_conduction_band_eV": 0.0, "hole_mass_mₑ": 3.4, "hole_masses_by_direction_mₑ": {"in the ab plane": 3.2, "along c": 3.8}, "hole_density_of_states_mass_mₑ": 12, "effective_density_of_valence_states_at_300_K_per_cm3": 9.8e+20, "valence_top_at": "near k = (0, 0.23, 0.16)", "distance_to_the_next_valence_band_eV": 0.0}, "structure": {"cell": {"a": 5.574, "c": 5.322}, "sites": [["Mg", "1a", 0, 0, 0], ["Mn", "2d", "1/3", "2/3", 0.3129], ["O", "2d", "1/3", "2/3", 0.6073], ["O", "6i", 0.1763, 0.8237, 0.2164]], "relaxed_in": "r²SCAN+rVV10", "starting_structure": "a guess, made by putting other elements into another crystal's structure, and relaxing or resizing it with learned potentials"}, "ground_state": {"method": "r²SCAN+rVV10", "program": "dft", "energy_above_hull_meV_per_atom": 225, "magnetic_order": "none"}, "notes_on_the_results": {"notes": ["Two bands meet at the conduction bottom.", "The remaining notes are on the crystal's structure and ground state.", "The crystal's relaxation moved far from the starting structure."], "on_the_method": {"known_error": "We have no test on bands as narrow as its electrons' and holes', whose masses depend strongly on the functional, and whose real carriers often hop as small polarons."}}, "run_times": {"this_property": ["r²SCAN+rVV10 single point with band energies, 2 runs (11 atoms, 80 k-points): 6 s (bands at 1 k-point) and 10 s (bands at 62 k-points) on 4 vCPUs (AMD EPYC).", "r²SCAN+rVV10 single point with band energies, 4 runs (11 atoms, 80 k-points): from 6 s (bands at 112 k-points) to 10 s (bands at 284 k-points) on 16 vCPUs (AMD EPYC), summing to 31 s.", "BoltzTraP2, band interpolation and Boltzmann transport (11 atoms, 9 bands, 418 irreducible k-points): 9 s on 4 vCPUs (AMD EPYC).", "Together these used 9.9 vCPU-minutes."]}}